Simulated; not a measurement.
{"material": "I4/mcm TiSb₂(112) on R-3 NaBiO₃(0001)", "family": "metals on semiconductors and insulators", "design": {"substrate": "NaBiO3", "film": "TiSb2", "fit": 1}, "method": "One abrupt interface between two stoichiometric slabs in vacuum, at 0 K, with the film strained to the substrate. Indices are on the axes of each space group's standard setting. Each crystal was relaxed beforehand in r²SCAN+rVV10 in VASP. The learned potential PET-MAD ranked its faces and endings, and with D3 chose the arrangement, and but for magnetic metals and some other magnets set the film's thinning and inner displacements and each slab's far face, which DFT holds as they are. r²SCAN+rVV10 in our DFT code (PAW, 480 eV, dipole correction) relaxed up to 6 Å on each side of the interface, and the same atoms of each slab alone, for up to three pairs of endings. The values are those of the pair with the highest work of separation less the cost of its two cuts, which is the potential's less what the bare slabs gain in DFT. Band edges are those of the unstrained bulk crystals in HSE06, plus any spin–orbit shift from r²SCAN in VASP, lined up by the atoms' potentials in each slab's middle, and followed to the interface along any field there.", "check_against_measurements": {"summary": "The barriers were compared with published measurements on 249 pairs, whatever face was measured and with a pair's two barriers related by its measured gap, and were 0.45 eV off for electrons and 0.53 for holes (root mean square), with the largest misses on wide gaps. Their differences between two substrates under one metal beat predicting none, though for electrons only narrowly without the gaps of over 5 eV, but those between two metals on one substrate didn't: they were 0.44 eV off against 0.38, though 70% of those measured at 0.2 eV or more had the right sign. The works were compared with those of 62 pairs, mostly from liquid drops on ceramics or glass and then raised by 28% (the median by which the solid metals' calculated surface energies exceed their liquids' measured surface tensions), and were 0.76 J/m² too high on average, most of all on nitrides, SiC and diamond, and their differences were worse than predicting none (1.04 against 0.54 J/m²). The dipole is unchecked. Where two metals' barriers were calculated to differ by 0.65 eV or more, the measured difference was typically a third of that, so a ranking of metals is the calculation's, and may not hold in real contacts. The 25 electron barriers that were calculated at 0.6 eV or less, with 1.5 eV or more for holes, were 0.5 eV too low on average. About a fifth of the library was added after this comparison: most of its magnets, ordered alloys and semimetals, every crystal of over 24 atoms, and those with Pr, Nd or a noble gas. Eleven electron barriers with those metals, seven of them Cr's, were then 0.77 eV off, or 0.43 without Cr on BN, which was 2.2 eV too low. Three more were stopped unfinished.", "properties": {"electron barrier": {"bar": "missed, with an error in a change of substrate of 0.63 eV, against a bar of 0.40 and 1.31 for predicting no change", "least_change_taken_as_resolved": "0.65 eV"}, "hole barrier": {"bar": "missed, with an error in a change of substrate of 0.80 eV, against a bar of 0.40 and 1.71 for predicting no change", "least_change_taken_as_resolved": "0.8 eV"}}, "failed": {"a barrier's change between two metals on one substrate": "an error of 0.44 eV, against a bar of 0.40 and 0.38 for predicting no change", "work of separation": "an error in a change of 1.04 J/m², against a bar of 0.45 and 0.54 for predicting no change"}}, "known_limit": "Against measurements of liquid metals on crystals with a gap, this method's works of separation did worse than predicting no change. They are those of ideal, clean faces, and can be many times the measured ones, above all on diamond, SiC and nitrides. Our DFT code often warns that a k-mesh, which is shifted off Γ, lacks the crystal's symmetry. For 107 bulk crystals with that warning, the HSE06 gaps were within 0.1 eV of VASP's. Its effect on the slabs is untested.", "warnings": ["Nothing tests how far the two crystals would react in time, or whether this interface could be grown. Other faces, endings or oxygen contents can give very different values."], "caution": "Some of these results are doubtful; see the notes after them.", "substrate": {"formula": "NaBiO3", "space_group": "R-3", "lattice_lengths_A": [5.579, 5.579, 15.631], "face": "(0001)", "cells_in_the_ending": 1, "outer_planes_before_relaxing": "Na, O₃ at 1.0 Å, Bi at 2.0 Å, Bi at 2.4 Å", "on_the_relaxed_bare_face": "each element's outermost atom lies at a depth of 0.0 Å for Na, 0.7 Å for O and 1.8 Å for Bi", "hse06_gap_eV": 2.64, "r2scan_rvv10_gap_without_spin_orbit_coupling_eV": 1.68, "spin_orbit_coupling_included": true, "bare_ionisation_energy_eV": 6.86, "bare_electron_affinity_eV": 4.23}, "film": {"formula": "TiSb2", "space_group": "I4/mcm", "lattice_lengths_A": [6.677, 6.677, 5.785], "face": "(112)", "cells_in_the_ending": 1, "outer_planes_before_relaxing": "Sb, Ti₂Sb₂ at 0.7 Å, Sb at 1.5 Å, Sb at 2.5 Å", "on_the_relaxed_bare_face": "each element's outermost atom lies at a depth of 0.0 Å for Sb and 0.8 Å for Ti", "note": "The lattice lengths are the unstrained crystal's, and the bare levels the strained film's.", "bare_work_function_eV": 4.55}, "fit": "1 cell of TiSb₂(112) on 2 of NaBiO₃(0001), with [11-1] along [1-210], in 53.9 Å² and 110 atoms; the film is strained by +2.3% and +0.8% in the plane and −1.0% along its normal", "values": {"electron_barrier_eV": -0.75, "hole_barrier_eV": 3.38, "work_of_separation_J_per_m2": 3.66, "shortest_distance_across_A": 1.68, "interface_dipole_eV": 1.07}, "standard_errors": {"electron_barrier_eV": 0.75, "hole_barrier_eV": 0.75, "interface_dipole_eV": 0.75}, "definitions": {"electron_barrier_eV": "The substrate's conduction edge less the Fermi level.", "hole_barrier_eV": "The Fermi level less the substrate's valence edge.", "work_of_separation_J_per_m2": "The energy to part the interface into two relaxed slabs, with the film still strained.", "shortest_distance_across_A": "The shortest distance between an atom of the substrate and one of the film.", "interface_dipole_eV": "How far joining raises the film's levels against the substrate's, from where a common vacuum level puts them.", "standard_errors": "Rough allowances for tied endings, a field in a slab, charge in r²SCAN's bands or a semimetal's gap on the k-mesh. They aren't statistical, and leave out the method's own error."}, "search": ["the learned potential PET-MAD, with D3's dispersion, relaxed 64 placings of 3 pairs of endings, and has a work of separation of 3.94 J/m² for this one", "NaBiO₃ ends, before relaxing and in one cell of its face, in Na, O₃ at 1.0 Å, Bi at 2.0 Å, Bi at 2.4 Å", "TiSb₂ ends, before relaxing and in one cell of its face, in Sb, Ti₂Sb₂ at 0.7 Å, Sb at 1.5 Å, Sb at 2.5 Å"], "other_endings": ["in the same DFT with TiSb₂ ending in Sb, Sb at 1.0 Å, Ti₂Sb₂ at 1.7 Å, Sb at 2.5 Å, which ranks 0.58 J/m² behind: electron barrier −0.64 eV, hole barrier 3.28 eV, dipole +0.85 eV and work of separation 3.14 J/m², with a bare work function of 4.44 eV for TiSb₂ and Ti–O nearest across (its joined cell's furthest atom, of O, moved 2.75 Å; less sure, for charge in r²SCAN's own bands, a negative barrier, a rearranged joined cell and the start of a reaction or of mixing)", "in the same DFT with TiSb₂ ending in TiSb, Sb at 0.7 Å, Sb at 1.7 Å, Ti₂Sb₂ at 2.5 Å (the cut goes through a plane of Ti₂Sb₂, and leaves it partly filled, with TiSb), which ranks 1.16 J/m² behind: electron barrier −0.58 eV, hole barrier 3.21 eV, dipole +0.62 eV and work of separation 2.51 J/m², with a bare work function of 4.27 eV for TiSb₂ and Ti–O nearest across (its joined cell's furthest atom, of Na, moved 1.66 Å; less sure, for charge in r²SCAN's own bands, a negative barrier, a rearranged joined cell and the start of a reaction or of mixing)"], "bonding": "shortest distance across 1.68 Å (Ti–O, the film's atom first); contacts within 1.17 times their covalent radii and 0.7 Å of both atoms' shortest: Ti–O 7.4 per nm² at 1.68–1.87 Å, Sb–O 7.4 per nm² at 1.90–2.05 Å", "structure": {"cell_A": [[5.579, 0.0, 0.0], [0.0, 9.663, 0.0], [0.0, 0.0, 46.08]], "symbols": "Na O O O Bi Bi O O O Na Na O O O Bi Bi O O O Na Na O O O Bi Bi O O O Na Na O O O Bi Bi O O O Na Na O O O Bi Bi O O O Na Na O O O Bi Bi O O O Na Na O O O Bi Bi O O O Na Na O O O Bi Bi O O O Na Sb Ti Ti Sb Sb Sb Sb Ti Ti Sb Sb Sb Sb Ti Ti Sb Sb Sb Sb Ti Ti Sb Sb Sb Sb Ti Ti Sb Sb Sb", "substrate_atoms": 80, "positions_from_the_learned_potential_A": [[2.79, 4.83, 6.87], [3.81, 2.98, 7.6], [1.09, 1.81, 7.6], [3.47, 0.04, 7.6], [0.0, 3.22, 8.69], [2.79, 1.61, 8.86], [4.57, 1.85, 9.97], [1.69, 3.04, 9.97], [4.9, 4.78, 9.97], [5.58, 9.66, 10.99], [5.58, 3.22, 11.86], [0.97, 1.36, 12.85], [3.92, 0.16, 12.85], [3.48, 3.31, 12.85], [2.79, 1.61, 13.86], [0.0, 0.0, 14.21], [1.82, 0.25, 15.22], [4.45, 1.45, 15.22], [2.1, 3.13, 15.22], [0.0, 3.22, 16.22], [2.79, 1.61, 17.07], [0.97, 4.58, 18.06], [3.92, 3.38, 18.06], [0.69, 1.7, 18.06], [0.0, 0.0, 19.07], [0.0, 3.22, 19.42], [1.82, 3.47, 20.43], [4.45, 4.67, 20.43], [4.89, 1.52, 20.43], [2.77, 1.54, 21.47], [2.73, 5.25, 22.31], [3.75, 3.93, 24.03], [1.37, 1.81, 23.56], [4.18, 1.26, 23.49], [5.41, 3.14, 22.81], [2.91, 2.21, 24.93], [5.09, 1.58, 27.13], [1.06, 3.63, 25.93], [3.89, 5.35, 26.91], [0.06, 0.52, 25.06], [5.58, 9.66, 6.87], [1.02, 7.81, 7.6], [3.88, 6.64, 7.6], [0.68, 4.87, 7.6], [2.79, 8.05, 8.69], [0.0, 6.44, 8.86], [1.78, 6.68, 9.97], [4.48, 7.87, 9.97], [2.11, 9.61, 9.97], [2.79, 4.83, 10.99], [2.79, 8.05, 11.86], [3.76, 6.19, 12.85], [1.13, 5.0, 12.85], [0.69, 8.14, 12.85], [5.58, 6.44, 13.86], [2.79, 4.83, 14.21], [4.61, 5.08, 15.22], [1.66, 6.28, 15.22], [4.89, 7.96, 15.22], [2.79, 8.05, 16.22], [5.58, 6.44, 17.07], [3.76, 9.41, 18.06], [1.13, 8.22, 18.06], [3.48, 6.53, 18.06], [2.79, 4.83, 19.07], [2.79, 8.05, 19.42], [4.61, 8.31, 20.43], [1.66, 9.5, 20.43], [2.1, 6.35, 20.43], [0.04, 6.46, 21.34], [5.54, 9.52, 22.24], [0.65, 8.09, 23.89], [3.47, 6.88, 23.82], [0.66, 5.16, 23.26], [2.53, 8.42, 24.84], [5.34, 6.32, 24.8], [1.74, 7.03, 26.3], [4.62, 8.61, 26.44], [2.44, 0.3, 27.35], [2.46, 5.21, 25.22], [2.85, 3.07, 39.21], [3.79, 0.65, 38.28], [3.8, 5.5, 38.28], [0.93, 9.39, 38.54], [0.94, 6.42, 38.53], [5.44, 3.07, 37.84], [3.77, 7.9, 36.77], [5.29, 5.47, 35.97], [5.29, 0.67, 35.97], [2.48, 4.53, 35.98], [2.49, 1.61, 35.97], [1.25, 7.9, 35.29], [5.26, 3.07, 34.3], [1.22, 0.67, 33.55], [1.22, 5.48, 33.55], [4.0, 9.38, 33.55], [4.01, 6.43, 33.54], [2.77, 3.08, 32.82], [1.13, 7.9, 31.82], [2.71, 5.48, 31.13], [2.75, 0.68, 31.1], [5.55, 4.59, 31.12], [5.49, 1.67, 31.21], [4.16, 7.92, 30.3], [2.71, 3.08, 29.45], [4.24, 0.03, 27.71], [4.26, 5.43, 28.54], [1.29, 9.36, 28.92], [1.45, 6.57, 28.25], [0.38, 3.31, 27.67]], "relaxed_positions_A": [[2.79, 4.83, 6.87], [3.81, 2.98, 7.6], [1.09, 1.81, 7.6], [3.47, 0.04, 7.6], [0.0, 3.22, 8.69], [2.79, 1.61, 8.86], [4.57, 1.85, 9.97], [1.69, 3.04, 9.97], [4.9, 4.78, 9.97], [5.58, 9.66, 10.99], [5.58, 3.22, 11.86], [0.97, 1.36, 12.85], [3.92, 0.16, 12.85], [3.48, 3.31, 12.85], [2.79, 1.61, 13.86], [0.0, 0.0, 14.21], [1.82, 0.25, 15.22], [4.45, 1.45, 15.22], [2.1, 3.13, 15.22], [0.0, 3.22, 16.22], [2.79, 1.61, 17.07], [0.97, 4.58, 18.06], [3.92, 3.38, 18.06], [0.69, 1.7, 18.06], [0.0, 0.0, 19.07], [0.0, 3.22, 19.42], [1.82, 3.47, 20.43], [4.45, 4.67, 20.43], [4.89, 1.52, 20.43], [2.77, 1.53, 21.49], [2.73, 5.26, 22.32], [3.75, 3.94, 24.02], [1.39, 1.82, 23.56], [4.19, 1.27, 23.52], [5.42, 3.17, 22.83], [2.92, 2.23, 24.94], [5.1, 1.57, 27.08], [1.0, 3.64, 25.87], [3.78, 5.37, 26.97], [0.09, 0.53, 25.04], [5.58, 9.66, 6.87], [1.02, 7.81, 7.6], [3.88, 6.64, 7.6], [0.68, 4.87, 7.6], [2.79, 8.05, 8.69], [0.0, 6.44, 8.86], [1.78, 6.68, 9.97], [4.48, 7.87, 9.97], [2.11, 9.61, 9.97], [2.79, 4.83, 10.99], [2.79, 8.05, 11.86], [3.76, 6.19, 12.85], [1.13, 5.0, 12.85], [0.69, 8.14, 12.85], [5.58, 6.44, 13.86], [2.79, 4.83, 14.21], [4.61, 5.08, 15.22], [1.66, 6.28, 15.22], [4.89, 7.96, 15.22], [2.79, 8.05, 16.22], [5.58, 6.44, 17.07], [3.76, 9.41, 18.06], [1.13, 8.22, 18.06], [3.48, 6.53, 18.06], [2.79, 4.83, 19.07], [2.79, 8.05, 19.42], [4.61, 8.31, 20.43], [1.66, 9.5, 20.43], [2.1, 6.35, 20.43], [0.04, 6.47, 21.37], [5.54, 9.52, 22.24], [0.64, 8.06, 23.89], [3.46, 6.87, 23.83], [0.65, 5.17, 23.27], [2.51, 8.41, 24.85], [5.31, 6.32, 24.82], [1.72, 7.03, 26.32], [4.62, 8.61, 26.36], [2.45, 0.3, 27.28], [2.42, 5.21, 25.21], [2.87, 3.05, 39.2], [3.82, 0.62, 38.27], [3.82, 5.47, 38.27], [0.95, 9.36, 38.53], [0.96, 6.39, 38.52], [5.47, 3.05, 37.83], [3.8, 7.88, 36.76], [5.31, 5.45, 35.96], [5.32, 0.65, 35.96], [2.51, 4.51, 35.97], [2.51, 1.59, 35.96], [1.28, 7.88, 35.28], [5.28, 3.05, 34.29], [1.24, 0.64, 33.54], [1.25, 5.46, 33.54], [4.03, 9.36, 33.54], [4.04, 6.41, 33.54], [2.77, 3.05, 32.83], [1.18, 7.86, 31.76], [2.71, 5.44, 31.1], [2.76, 0.65, 31.06], [5.57, 4.53, 31.13], [5.5, 1.61, 31.23], [4.19, 7.89, 30.22], [2.69, 3.0, 29.43], [4.26, 0.02, 27.65], [4.26, 5.38, 28.57], [1.3, 9.37, 28.85], [1.44, 6.57, 28.3], [0.38, 3.31, 27.64]], "largest_force_eV_per_A": 0.027}, "notes_on_the_results": {"warnings": ["The Fermi level has reached r²SCAN's own conduction band, whose carriers hold it back, so the barriers are less sure. The edges are read just behind the relaxed atoms.", "A negative barrier's size isn't reliable, since the edges were corrected after the charge had settled, and the k-mesh misses the band's extremum. It means that there is little or no barrier, and that the other is about the gap.", "The joined cell has rearranged, moving an atom of O in NaBiO₃ by 1.8 Å, and another search could end elsewhere.", "The crystals have begun to react or mix, and the values include that. These atoms have lost at least half of their shortest bonds to their own crystal, and are bonded to the other: 3 O of NaBiO₃ (from Bi to Ti)."]}, "run_times": ["structure search with the learned potential PET-MAD and D3 (110 atoms): 312 s on 16 vCPUs (Intel Xeon).", "r²SCAN+rVV10 potentials and edges of a bulk crystal in our DFT code (10 atoms): 9 s on 16 vCPUs (AMD EPYC).", "HSE06 band edges of a bulk crystal in our DFT code (10 atoms): 9 s on 16 vCPUs (AMD EPYC).", "r²SCAN+rVV10 relaxation of a slab in our DFT code, 7 runs (30 to 110 atoms): 23 to 439 s each on 16 vCPUs (AMD EPYC, Intel Xeon).", "r²SCAN+rVV10 single point of a slab in our DFT code, 7 runs (30 to 110 atoms): 33 to 282 s each on 16 vCPUs (AMD EPYC, Intel Xeon)."]}